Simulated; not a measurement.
{"property": "how strain changes a point defect's energies", "host": "In0.5Ga0.5As ordered in (001) planes", "formula": "InGaAs2", "defect": "Cr on a site of Ga", "symbol": "Cr_Ga", "method": "Plane-wave PAW DFT, in a supercell of 256 sites with one k-point away from Γ, Gaussian smearing of 0.01 eV and no symmetry, at 0 K and without vibrations, dispersion or spin–orbit coupling. Each charge starts from its own lowest site, structure and spin, which a search of many sites, rebonded shapes and random moves had found in r²SCAN and HSE06, without strain. HSE06 relaxed the atoms to 0.005 eV/Å without strain, and to 0.01 at each strain of the series. DD-r²SCAN and r²SCAN each moved the atoms again, without strain. Each method has its own lattice and elastic constants, and its cutoff's middle is 390 eV in HSE06, 570 eV in DD-r²SCAN and 570 eV in r²SCAN. DD-r²SCAN is a dielectric-dependent global hybrid on r²SCAN, whose 8.0% of exact exchange is the inverse of r²SCAN's optical permittivity. Each relaxed cell was searched for lower electronic states, with an open shell's net spin held. A strained one starts from the unstrained structure and magnetic order, so another form may come lower under strain. Dipoles come from the stress less the perfect supercell's, averaged over the defect's own symmetry. Charged formation energies have Kumagai and Oba's correction, with r²SCAN's static permittivity and its slope in the strain. Their dipoles take the band edge's own slope, in place of the program's estimated offset.", "known_error": "Against measurements, and as a share of their mean size, HSE06 missed the volumes of 12 dopants in Si, Ge, GaAs and diamond by 20% on average, the pressure shifts of 16 levels in Si, Ge, GaAs and InP by 19%, and the traceless dipoles of 6 defects in Si and diamond by 26%, with every clear sign right. Most of those levels' shifts are largely the band's own. No other host was checked, and so no oxide or nitride.", "definitions": "Strain and stress are positive in tension. The conventional cell's a lies along x and its b in the plane of x and y, and tensors are listed as xx, yy, zz, yz, xz and xy. The elastic dipole is minus the formation energy's slope in the strain, with the atoms' chemical potentials fixed. The relaxation volume is that energy's slope in the pressure, where 1 Å³ is 6.24 meV/GPa. It's the crystal's change of volume at a fixed number of sites. An atom's listed neighbours are only its nearest, and may leave out bonds that are over about a tenth longer. This ordered cell's [1 0 0] is zinc blende's [1 1 0]. A charged defect's values depend on where its electrons go, and have the Fermi level tied to the valence band's top unless they name the conduction band. Where a strain splits either edge, dipoles and slopes take its mean, while the series takes the highest valence state and the lowest conduction one. Under biaxial strain the crystal is a film on the named plane with a free face, and under uniaxial stress a bar along the named direction with free sides, both by linear elasticity. Slopes are for the printed orientation under each equivalent plane or direction. The series takes at each sign the one that lowers the energy most, as if the defect could turn. Each charge is oriented and turned by itself, so the difference of two charges' printed slopes needn't be a level's. The values hold only for the printed form and its copies under the host's symmetry. Any form on an unlike site or along an unlike bond wasn't strained, though it can lie close in energy and have slopes of the other sign.", "notes": [], "host_crystal": {"space_group": "P-4m2", "a_b_c_Å": {"HSE06": [4.16, 4.16, 5.926], "DD-r²SCAN": [4.145, 4.145, 5.91], "r²SCAN": [4.153, 4.153, 5.922]}, "volume_per_atom_Å3": {"HSE06": 25.64, "DD-r²SCAN": 25.38, "r²SCAN": 25.54}, "bulk_modulus_GPa": {"HSE06": 64, "DD-r²SCAN": 66, "r²SCAN": 64}, "elastic_constants_in_HSE06_GPa": {"C11": 119, "C12": 24, "C13": 47, "C33": 100, "C44": 47, "C66": 25}, "band_gap_eV": {"HSE06": 0.61, "DD-r²SCAN": 0.67, "r²SCAN": 0.3}, "gap_under_pressure_meV_per_GPa": {"HSE06": 103.9, "DD-r²SCAN": 99.6, "r²SCAN": 96.0}, "dipole_to_add_per_unit_charge_for_the_conduction_band_in_HSE06_eV": [5.9, 5.9, 8.3, 0.0, 0.0, 0.0]}, "states": [{"charge": 0, "net_spin_μB": 3, "structure_in_HSE06": {"point_group_within_0.04_Å": "mm2", "in_words": "One Cr has 4 As at 2.48 to 2.51 Å, and lies on a site of Ga, which in the perfect crystal has 4 neighbours at a mean 2.49 Å. The largest moments, in μB, are 3.41 on Cr.", "nearest_atoms_Å": ["Cr 0.00 0.00 0.00", "As 0.00 -2.20 1.16", "As 0.00 2.20 1.16", "As 2.05 0.00 -1.45", "As -2.06 0.00 -1.45"]}, "Bader_charges_and_volumes_in_HSE06": "Cr +1.02 e and 15.5 Å³; the perfect host's As -0.83 e and 31.3 Å³; the perfect host's Ga +0.83 e and 17.1 Å³; the perfect host's In +0.84 e and 22.9 Å³", "elastic_dipole_eV": {"HSE06": [-1.8, 4.4, -2.3, 0.0, 0.0, 0.0], "DD-r²SCAN": [-1.9, 4.4, -2.3, 0.0, 0.0, 0.0], "r²SCAN": [-2.1, 4.0, -2.5, 0.0, 0.0, 0.0]}, "relaxation_volume_Å3": {"HSE06": 0.4, "DD-r²SCAN": 0.3, "r²SCAN": -0.4}, "slopes_of_the_formation_energy": {"meV_per_%_of_biaxial_strain": {"(0 0 1)": {"HSE06": -48, "DD-r²SCAN": -48, "r²SCAN": -43}}, "meV_per_%_of_strain_under_uniaxial_stress": {"[1 0 0]": {"HSE06": 8, "DD-r²SCAN": 9, "r²SCAN": 10}, "[0 1 0]": {"HSE06": -56, "DD-r²SCAN": -56, "r²SCAN": -52}}}}, {"charge": -1, "net_spin_μB": 4, "structure_in_HSE06": {"point_group_within_0.04_Å": "-42m", "in_words": "One Cr has 4 As at 2.53 to 2.54 Å, and lies on a site of Ga, which in the perfect crystal has 4 neighbours at a mean 2.49 Å. The largest moments, in μB, are 3.74 on Cr.", "nearest_atoms_Å": ["Cr 0.00 0.00 0.00", "As -2.18 0.00 -1.29", "As 0.00 -2.18 1.29", "As 2.18 0.00 -1.29", "As 0.00 2.18 1.29"]}, "Bader_charges_and_volumes_in_HSE06": "Cr +0.97 e and 16.3 Å³", "elastic_dipole_eV": {"HSE06": [2.1, 2.1, -1.0, 0.0, 0.0, 0.0], "DD-r²SCAN": [2.1, 2.1, -1.2, 0.0, 0.0, 0.0], "r²SCAN": [1.7, 1.7, -1.5, 0.0, 0.0, 0.0]}, "relaxation_volume_Å3": {"HSE06": 2.8, "DD-r²SCAN": 2.6, "r²SCAN": 1.7}, "relaxation_volume_with_the_Fermi_level_at_the_conduction_band_Å3": {"HSE06": -13.8, "DD-r²SCAN": -13.4, "r²SCAN": -13.7}, "slopes_of_the_formation_energy": {"meV_per_%_of_biaxial_strain": {"(0 0 1)": {"HSE06": -52, "DD-r²SCAN": -53, "r²SCAN": -48}}, "meV_per_%_of_strain_under_uniaxial_stress": {"[1 0 0], [0 1 0]": {"HSE06": -26, "DD-r²SCAN": -26, "r²SCAN": -24}}}}], "levels": [{"transition": "(0/-1)", "notes": ["In r²SCAN it lies outside the gap."], "above_the_valence_band_eV": {"HSE06": 0.37, "DD-r²SCAN": 0.51, "r²SCAN": 0.45}, "growth_of_its_distance_from_the_valence_band_meV_per_GPa": {"HSE06": 15, "DD-r²SCAN": 14, "r²SCAN": 13}, "growth_of_its_distance_from_the_conduction_band_meV_per_GPa": {"HSE06": 88, "DD-r²SCAN": 86, "r²SCAN": 83}}], "agreement_of_the_methods": "Each of the defect's volumes and slopes has 3 methods. Of the 9 that aren't close to zero, they agree on every sign, and their range is a median 10% of the largest size. They agree on the order of the charges' volumes.", "series_in_HSE06": {"hydrostatic_pressure": {"volume_change_%": [-1.5, 0.0, 1.5], "pressure_GPa": [1.0, 0.0, -0.92], "band_gap_eV": [0.708, 0.608, 0.509], "charge_0": {"change_in_formation_energy_meV": [2, 0, -3], "mean_distance_from_Cr_to_its_4_nearest_As_Å": [2.483, 2.498, 2.513]}, "charge_-1": {"change_in_formation_energy_meV": [16, 0, -17], "mean_distance_from_Cr_to_its_4_nearest_As_Å": [2.52, 2.535, 2.55]}, "(0/-1)_above_the_valence_band_eV": [0.381, 0.366, 0.352]}, "biaxial_strain_on_(0 0 1)": {"strain_%": [-2.0, -1.0, 0.0, 1.0, 2.0], "stress_GPa": [-2.12, -1.02, 0.0, 0.96, 1.85], "volume_change_per_unit_strain": 1.05, "band_gap_eV": [0.675, 0.645, 0.608, 0.566, 0.484], "rise_of_the_valence_top_beyond_its_mean_slope_meV": [7, 2, 0, 1, 41], "what_spin–orbit_coupling_would_add_to_that_rise_meV": [1, 0, 0, 0, -10], "charge_0": {"change_in_formation_energy_meV": [93, 47, 0, -48, -98], "mean_distance_from_Cr_to_its_4_nearest_As_Å": [2.477, 2.487, 2.498, 2.509, 2.52]}, "charge_-1": {"change_in_formation_energy_meV": [98, 51, 0, -53, -144], "mean_distance_from_Cr_to_its_4_nearest_As_Å": [2.515, 2.525, 2.535, 2.545, 2.556]}, "(0/-1)_above_the_valence_band_eV": [0.371, 0.37, 0.366, 0.362, 0.32]}, "uniaxial_stress_along_[1 0 0]_unless_another_is_named": {"strain_%": [-1.0, 0.0, 1.0], "stress_GPa": [-0.99, 0.0, 0.95], "volume_change_per_unit_strain": 0.52, "band_gap_eV": [0.587, 0.608, 0.552], "rise_of_the_valence_top_beyond_its_mean_slope_meV": [39, 0, 36], "what_spin–orbit_coupling_would_add_to_that_rise_meV": [-29, 0, -25], "charge_0": {"direction": ["[1 0 0]", null, "[0 1 0]"], "change_in_formation_energy_meV": [-10, 0, -55], "mean_distance_from_Cr_to_its_4_nearest_As_Å": [2.492, 2.498, 2.503]}, "charge_-1": {"change_in_formation_energy_meV": [-14, 0, -62], "mean_distance_from_Cr_to_its_4_nearest_As_Å": [2.53, 2.535, 2.54]}, "(0/-1)_above_the_valence_band_eV": [0.362, 0.366, 0.359]}}, "run_times": ["HSE06 relaxation and search for lower states of the perfect supercell, in the DFT code (256 atoms): 104 s on one H200.", "HSE06 relaxation and search for lower states, in the DFT code, 2 runs (256 atoms): 142 to 161 s each on one H100.", "HSE06 relaxations and searches for lower states under strain of the perfect supercell, in the DFT code, 4 runs (256 atoms): 194 to 353 s each on one H200.", "HSE06 relaxations and searches for lower states under strain, in the DFT code, 2 runs (256 atoms): 1,049 to 1,078 s each on one H100.", "DD-r²SCAN relaxation and search for lower states of the perfect supercell, in the DFT code (256 atoms): 181 s on one H200.", "DD-r²SCAN relaxation and search for lower states, in the DFT code, 2 runs (256 atoms): 242 to 270 s each on one H100.", "r²SCAN relaxation and search for lower states of the perfect supercell, in the DFT code (256 atoms): 407 s on 32 vCPUs (AMD EPYC).", "r²SCAN relaxation and search for lower states, in the DFT code, 2 runs (256 atoms): 1,370 to 1,694 s each on 32 vCPUs (AMD EPYC 9755)."]}